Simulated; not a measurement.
{"material": "Fd-3m MgAl₂O₄(111) on R-3 La₄Ti₃O₁₂(0001)", "family": "junctions of semiconductors and insulators", "design": {"substrate": "La4Ti3O12", "film": "MgAl2O4", "fit": 1}, "method": "One abrupt interface between two stoichiometric slabs in vacuum, at 0 K, with the film strained to the substrate. Indices are on the axes of each space group's standard setting. Each crystal was relaxed beforehand in r²SCAN+rVV10 in VASP. The learned potential PET-MAD ranked its faces and endings, and with D3 chose the arrangement, and but for magnetic metals and some other magnets set the film's thinning and inner displacements and each slab's far face, which DFT holds as they are. r²SCAN+rVV10 in our DFT code (PAW, 480 eV, dipole correction) relaxed up to 6 Å on each side of the interface, and the same atoms of each slab alone, for up to three pairs of endings. The values are those of the pair with the highest work of separation less the cost of its two cuts, which is the potential's less what the bare slabs gain in DFT. Band edges are those of the unstrained bulk crystals in HSE06, plus any spin–orbit shift from r²SCAN in VASP, lined up by the atoms' potentials in each slab's middle, and followed to the interface along any field there.", "check_against_measurements": {"summary": "The valence offsets were compared with published measurements on 103 pairs, whatever face was measured, and the conduction offsets on 40, many of them derived from measured gaps. They were 0.91 and 0.93 eV off (root mean square). Half of the valence offsets were within 0.38 eV, but 19 missed by over 1 eV, and the worst by 3.9 eV. Sorted afterwards, those with a face that is said to be made neutral by a partly filled plane, or with a warning of a field, did no better than predicting no change, and those with a gap of over 6 eV were about 1.2 eV off. The work and the dipole are unchecked. About a fifth of the library was added after this comparison: most of its magnets, ordered alloys and semimetals, every crystal of over 24 atoms, and those with Pr, Nd or a noble gas.", "properties": {"valence offset": {"bar": "missed, with a mean error in a change of 0.92 eV, against a bar of 0.35 and 1.76 for predicting no change", "least_change_taken_as_resolved": "0.95 eV"}, "conduction offset": {"bar": "missed, with a mean error in a change of 0.70 eV, against a bar of 0.35 and 1.42 for predicting no change", "least_change_taken_as_resolved": "0.95 eV"}}}, "known_limit": "Our DFT code often warns that a k-mesh, which is shifted off Γ, lacks the crystal's symmetry. For 107 bulk crystals with that warning, the HSE06 gaps were within 0.1 eV of VASP's. Its effect on the slabs is untested.", "warnings": ["Nothing tests how far the two crystals would react in time, or whether this interface could be grown. Other faces, endings or oxygen contents can give very different values."], "caution": "Some of these results are doubtful; see the notes after them.", "substrate": {"formula": "La4Ti3O12", "space_group": "R-3", "lattice_lengths_A": [5.55, 5.55, 26.082], "face": "(0001)", "cells_in_the_ending": 1, "outer_planes_before_relaxing": "La, O₃ at 0.3 Å, Ti at 1.1 Å, LaO₃ at 2.4 Å", "on_the_relaxed_bare_face": "each element's outermost atom lies at a depth of 0.0 Å for La, 0.0 Å for O and 0.8 Å for Ti", "hse06_gap_eV": 4.5, "r2scan_rvv10_gap_without_spin_orbit_coupling_eV": 3.38, "spin_orbit_coupling_included": true, "bare_ionisation_energy_eV": 6.13, "bare_electron_affinity_eV": 1.64}, "film": {"formula": "MgAl2O4", "space_group": "Fd-3m", "lattice_lengths_A": [8.062, 8.062, 8.062], "face": "(111)", "cells_in_the_ending": 2, "outer_planes_before_relaxing": "Al, Mg₂ at 0.6 Å, O₈ at 1.3 Å, Al₆ at 2.3 Å", "on_the_relaxed_bare_face": "each element's outermost atom lies at a depth of 0.0 Å for Al, 0.3 Å for Mg and 0.8 Å for O", "note": "The lattice lengths are the unstrained crystal's, and the bare levels the strained film's.", "hse06_gap_eV": 7.27, "r2scan_rvv10_gap_without_spin_orbit_coupling_eV": 6.22, "spin_orbit_coupling_included": false, "bare_ionisation_energy_eV": 5.12, "bare_electron_affinity_eV": -2.15}, "fit": "2 cells of MgAl₂O₄(111) on 2 of La₄Ti₃O₁₂(0001), with [1-10] along [1-210], in 53.3 Å² and 226 atoms; the film is strained by −2.6% and −2.6% in the plane and +1.3% along its normal", "values": {"valence_offset_eV": 0.03, "conduction_offset_eV": 2.8, "work_of_separation_J_per_m2": 3.26, "shortest_distance_across_A": 1.83, "interface_dipole_eV": -0.98, "alignment": "between types I and II, as the two valence edges are nearly level"}, "standard_errors": {"valence_offset_eV": 0.06, "conduction_offset_eV": 0.06, "interface_dipole_eV": 0.06}, "definitions": {"valence_offset_eV": "The film's valence edge less the substrate's.", "conduction_offset_eV": "The film's conduction edge less the substrate's.", "work_of_separation_J_per_m2": "The energy to part the interface into two relaxed slabs, with the film still strained.", "shortest_distance_across_A": "The shortest distance between an atom of the substrate and one of the film.", "interface_dipole_eV": "How far joining raises the film's levels against the substrate's, from where a common vacuum level puts them.", "standard_errors": "Rough allowances for tied endings, a field in a slab, charge in r²SCAN's bands or a semimetal's gap on the k-mesh. They aren't statistical, and leave out the method's own error."}, "search": ["the learned potential PET-MAD, with D3's dispersion, relaxed 32 placings, and has a work of separation of 3.27 J/m² for this one", "La₄Ti₃O₁₂ ends, before relaxing and in one cell of its face, in La, O₃ at 0.3 Å, Ti at 1.1 Å, LaO₃ at 2.4 Å", "MgAl₂O₄(111) is made neutral by a partly filled outer plane, and ends, before relaxing and in 2 cells of its face, in Al, Mg₂ at 0.6 Å, O₈ at 1.3 Å, Al₆ at 2.3 Å"], "other_endings": [], "bonding": "shortest distance across 1.83 Å (Al–O, the film's atom first); contacts within 1.17 times their covalent radii and 0.7 Å of both atoms' shortest: Al–O 3.7 per nm² at 1.83–1.91 Å, Mg–O 3.7 per nm² at 2.00–2.01 Å, O–La 7.5 per nm² at 2.31–2.55 Å, Al–La 1.9 per nm² at 3.05 Å", "structure": {"cell_A": [[5.55, 0.0, 0.0], [0.0, 9.612, 0.0], [0.0, 0.0, 57.6]], "symbols": "La O O O Ti La O O O Ti O O O La Ti O O O La La O O O Ti La O O O Ti O O O La Ti O O O La La O O O Ti La O O O Ti O O O La Ti O O O La La O O O Ti La O O O Ti O O O La Ti O O O La La O O O Ti La O O O Ti O O O La Ti O O O La La O O O Ti La O O O Ti O O O La Ti O O O La Al Mg Mg O O O O O O O O Al Al Al Al Al Al O O O O O O O O Mg Mg Al Al Mg Mg O O O O O O O O Al Al Al Al Al Al O O O O O O O O Mg Mg Al Al Mg Mg O O O O O O O O Al Al Al Al Al Al O O O O O O O O Mg Mg Al Al Mg Mg O O O O O O O O Al Al Al Al Al Al O O O O O O O O Mg Mg Al", "substrate_atoms": 114, "positions_from_the_learned_potential_A": [[5.55, 3.21, 6.9], [3.93, 0.42, 6.93], [1.17, 1.2, 6.93], [3.22, 3.19, 6.93], [2.77, 1.6, 7.71], [2.77, 4.81, 8.84], [1.53, 2.73, 9.04], [4.36, 2.11, 9.05], [5.19, 4.77, 9.04], [0.0, 3.2, 10.18], [4.01, 3.71, 11.24], [1.22, 4.29, 11.23], [0.34, 1.61, 11.23], [2.77, 1.6, 11.33], [2.77, 4.81, 12.52], [4.31, 1.14, 13.33], [1.6, 0.5, 13.33], [2.41, 3.17, 13.33], [0.0, 3.2, 13.63], [2.77, 1.6, 15.33], [4.01, 3.67, 15.63], [1.17, 4.3, 15.63], [0.37, 1.64, 15.63], [0.0, 0.0, 16.45], [5.55, 3.2, 17.63], [4.32, 1.08, 17.75], [1.55, 0.52, 17.75], [2.45, 3.2, 17.75], [2.77, 1.6, 18.83], [1.23, 2.12, 19.91], [4.0, 2.68, 19.91], [3.1, 0.0, 19.91], [0.0, 0.0, 20.03], [5.55, 3.2, 21.21], [4.31, 4.34, 22.03], [1.6, 3.71, 22.03], [5.18, 1.57, 22.03], [2.77, 1.6, 22.33], [2.77, 4.81, 24.03], [1.24, 2.07, 24.33], [3.95, 2.7, 24.33], [3.14, 0.04, 24.33], [0.0, 3.2, 25.14], [2.78, 1.6, 26.32], [4.28, 4.29, 26.4], [1.53, 3.74, 26.46], [5.25, 1.65, 26.48], [5.54, 0.02, 27.53], [4.02, 0.54, 28.59], [1.3, 1.1, 28.61], [3.14, 3.18, 28.58], [0.04, 3.16, 28.73], [2.8, 1.71, 29.91], [1.55, 2.75, 30.85], [4.55, 2.03, 30.74], [5.2, 4.89, 30.87], [0.08, 9.1, 31.14], [2.77, 8.02, 6.9], [1.16, 5.23, 6.93], [3.95, 6.0, 6.93], [0.45, 8.0, 6.93], [5.55, 6.41, 7.71], [5.55, 0.0, 8.84], [4.31, 7.53, 9.04], [1.59, 6.92, 9.05], [2.42, 9.57, 9.04], [2.78, 8.01, 10.18], [1.23, 8.52, 11.24], [3.99, 9.1, 11.23], [3.11, 6.42, 11.23], [0.0, 6.41, 11.33], [5.55, 9.61, 12.52], [1.54, 5.94, 13.33], [4.38, 5.31, 13.33], [5.18, 7.97, 13.33], [2.77, 8.01, 13.63], [-0.0, 6.41, 15.33], [1.24, 8.48, 15.63], [3.95, 9.11, 15.63], [3.14, 6.44, 15.63], [2.77, 4.81, 16.45], [2.77, 8.01, 17.63], [1.55, 5.89, 17.75], [4.32, 5.33, 17.75], [5.23, 8.01, 17.75], [-0.0, 6.41, 18.83], [4.0, 6.93, 19.91], [1.23, 7.49, 19.91], [0.32, 4.81, 19.91], [2.77, 4.81, 20.03], [2.77, 8.01, 21.21], [1.54, 9.15, 22.03], [4.38, 8.51, 22.03], [2.41, 6.37, 22.03], [-0.0, 6.41, 22.33], [-0.0, 9.61, 24.03], [4.01, 6.87, 24.33], [1.17, 7.51, 24.33], [0.37, 4.84, 24.33], [2.77, 8.01, 25.14], [5.55, 6.42, 26.28], [1.55, 9.11, 26.44], [4.32, 8.57, 26.43], [2.44, 6.42, 26.46], [2.79, 4.79, 27.51], [1.24, 5.31, 28.61], [4.05, 5.88, 28.48], [0.31, 8.03, 28.55], [2.77, 8.06, 28.71], [5.52, 6.31, 29.73], [4.2, 7.38, 30.59], [1.36, 7.11, 30.68], [2.48, 0.14, 30.8], [2.83, 5.4, 31.48], [2.86, 3.73, 50.7], [2.85, 0.41, 50.32], [0.08, 5.48, 50.32], [4.33, 9.32, 49.59], [2.85, 2.25, 49.86], [1.38, 9.32, 49.59], [1.57, 4.47, 49.85], [0.08, 7.06, 49.53], [4.15, 4.47, 49.85], [2.85, 6.93, 49.55], [0.08, 2.17, 49.55], [4.3, 2.89, 48.57], [2.85, 5.46, 48.55], [1.41, 2.89, 48.57], [1.46, 7.79, 48.65], [0.08, 0.5, 48.68], [4.25, 7.79, 48.65], [2.86, 3.75, 47.76], [0.08, 8.58, 47.58], [1.34, 1.47, 47.42], [2.85, 8.35, 47.42], [4.37, 1.47, 47.42], [4.09, 6.19, 47.42], [0.08, 3.63, 47.47], [1.62, 6.19, 47.42], [2.85, 0.5, 46.79], [0.08, 5.39, 46.75], [2.85, 6.96, 46.23], [0.08, 2.13, 46.22], [2.86, 3.75, 45.76], [0.08, 8.55, 45.7], [4.38, 2.86, 44.98], [2.85, 5.51, 44.98], [1.33, 2.87, 44.98], [1.61, 7.67, 44.98], [0.08, 0.71, 44.98], [4.1, 7.67, 44.98], [2.85, 0.55, 44.84], [0.08, 5.35, 44.84], [4.24, 6.15, 43.86], [2.85, 8.55, 43.86], [1.47, 6.15, 43.86], [1.47, 1.34, 43.86], [0.08, 3.75, 43.86], [4.24, 1.35, 43.86], [2.86, 6.95, 42.88], [0.08, 2.15, 42.88], [1.32, 4.63, 42.74], [2.86, 1.98, 42.74], [4.38, 4.63, 42.74], [4.1, 9.44, 42.74], [0.08, 6.79, 42.74], [1.61, 9.43, 42.74], [2.85, 3.75, 42.04], [0.08, 8.55, 42.04], [2.85, 0.54, 41.5], [0.08, 5.35, 41.5], [2.85, 6.95, 40.96], [0.08, 2.15, 40.96], [4.38, 6.07, 40.26], [2.85, 8.72, 40.26], [1.33, 6.07, 40.26], [1.61, 1.26, 40.26], [0.08, 3.91, 40.26], [4.1, 1.27, 40.26], [2.85, 3.75, 40.12], [0.08, 8.56, 40.12], [4.24, 9.35, 39.14], [2.85, 2.15, 39.14], [1.47, 9.36, 39.14], [1.47, 4.55, 39.14], [0.08, 6.95, 39.14], [4.24, 4.55, 39.14], [2.86, 0.54, 38.16], [0.08, 5.35, 38.16], [1.32, 7.84, 38.02], [2.86, 5.19, 38.02], [4.38, 7.83, 38.02], [4.1, 3.03, 38.02], [0.08, 0.38, 38.02], [1.61, 3.03, 38.02], [2.85, 6.96, 37.35], [0.08, 2.15, 37.31], [2.85, 3.74, 36.81], [0.08, 8.56, 36.76], [2.85, 0.52, 36.23], [0.08, 5.4, 36.24], [4.39, 9.31, 35.55], [2.85, 2.3, 35.52], [1.3, 9.31, 35.54], [1.61, 4.46, 35.6], [0.07, 7.15, 35.51], [4.1, 4.46, 35.59], [2.84, 6.97, 35.45], [0.09, 2.18, 35.38], [4.23, 2.98, 34.43], [2.85, 5.39, 34.53], [1.49, 2.99, 34.44], [1.5, 7.77, 34.37], [0.07, 0.56, 34.44], [4.19, 7.77, 34.38], [2.86, 3.8, 33.45], [0.07, 8.58, 33.39], [1.27, 1.47, 33.22], [2.85, 8.52, 33.46], [4.42, 1.48, 33.27], [4.07, 6.19, 33.39], [0.09, 3.68, 33.35], [1.59, 6.17, 33.4], [2.85, 0.58, 32.72], [0.05, 5.45, 32.75], [0.14, 2.43, 32.1]], "relaxed_positions_A": [[5.55, 3.21, 6.9], [3.93, 0.42, 6.93], [1.17, 1.2, 6.93], [3.22, 3.19, 6.93], [2.77, 1.6, 7.71], [2.77, 4.81, 8.84], [1.53, 2.73, 9.04], [4.36, 2.11, 9.05], [5.19, 4.77, 9.04], [0.0, 3.2, 10.18], [4.01, 3.71, 11.24], [1.22, 4.29, 11.23], [0.34, 1.61, 11.23], [2.77, 1.6, 11.33], [2.77, 4.81, 12.52], [4.31, 1.14, 13.33], [1.6, 0.5, 13.33], [2.41, 3.17, 13.33], [0.0, 3.2, 13.63], [2.77, 1.6, 15.33], [4.01, 3.67, 15.63], [1.17, 4.3, 15.63], [0.37, 1.64, 15.63], [0.0, 0.0, 16.45], [5.55, 3.2, 17.63], [4.32, 1.08, 17.75], [1.55, 0.52, 17.75], [2.45, 3.2, 17.75], [2.77, 1.6, 18.83], [1.23, 2.12, 19.91], [4.0, 2.68, 19.91], [3.1, 0.0, 19.91], [0.0, 0.0, 20.03], [5.55, 3.2, 21.21], [4.31, 4.34, 22.03], [1.6, 3.71, 22.03], [5.18, 1.57, 22.03], [2.77, 1.6, 22.33], [2.77, 4.81, 24.03], [1.24, 2.07, 24.33], [3.95, 2.7, 24.33], [3.14, 0.04, 24.33], [0.0, 3.2, 25.14], [2.78, 1.6, 26.34], [4.29, 4.28, 26.42], [1.55, 3.74, 26.45], [5.25, 1.64, 26.48], [5.55, 0.02, 27.54], [4.02, 0.54, 28.61], [1.3, 1.09, 28.62], [3.12, 3.19, 28.61], [0.03, 3.16, 28.75], [2.8, 1.7, 29.92], [1.54, 2.75, 30.86], [4.54, 2.04, 30.76], [5.22, 4.89, 30.89], [0.07, 9.11, 31.17], [2.77, 8.02, 6.9], [1.16, 5.23, 6.93], [3.95, 6.0, 6.93], [0.45, 8.0, 6.93], [5.55, 6.41, 7.71], [5.55, 0.0, 8.84], [4.31, 7.53, 9.04], [1.59, 6.92, 9.05], [2.42, 9.57, 9.04], [2.78, 8.01, 10.18], [1.23, 8.52, 11.24], [3.99, 9.1, 11.23], [3.11, 6.42, 11.23], [0.0, 6.41, 11.33], [5.55, 9.61, 12.52], [1.54, 5.94, 13.33], [4.38, 5.31, 13.33], [5.18, 7.97, 13.33], [2.77, 8.01, 13.63], [0.0, 6.41, 15.33], [1.24, 8.48, 15.63], [3.95, 9.11, 15.63], [3.14, 6.44, 15.63], [2.77, 4.81, 16.45], [2.77, 8.01, 17.63], [1.55, 5.89, 17.75], [4.32, 5.33, 17.75], [5.23, 8.01, 17.75], [0.0, 6.41, 18.83], [4.0, 6.93, 19.91], [1.23, 7.49, 19.91], [0.32, 4.81, 19.91], [2.77, 4.81, 20.03], [2.77, 8.01, 21.21], [1.54, 9.15, 22.03], [4.38, 8.51, 22.03], [2.41, 6.37, 22.03], [0.0, 6.41, 22.33], [0.0, 9.61, 24.03], [4.01, 6.87, 24.33], [1.17, 7.51, 24.33], [0.37, 4.84, 24.33], [2.77, 8.01, 25.14], [5.55, 6.42, 26.31], [1.55, 9.11, 26.44], [4.33, 8.57, 26.44], [2.45, 6.42, 26.46], [2.79, 4.8, 27.52], [1.21, 5.32, 28.59], [4.03, 5.88, 28.51], [0.31, 8.03, 28.55], [2.77, 8.07, 28.7], [5.52, 6.32, 29.75], [4.21, 7.4, 30.6], [1.38, 7.11, 30.68], [2.48, 0.13, 30.82], [2.83, 5.42, 31.52], [2.86, 3.72, 50.75], [2.85, 0.4, 50.36], [0.08, 5.47, 50.37], [4.33, 9.31, 49.64], [2.85, 2.23, 49.9], [1.38, 9.31, 49.64], [1.57, 4.45, 49.9], [0.08, 7.04, 49.57], [4.15, 4.45, 49.9], [2.85, 6.92, 49.6], [0.08, 2.15, 49.6], [4.3, 2.88, 48.62], [2.85, 5.44, 48.59], [1.4, 2.88, 48.62], [1.46, 7.78, 48.7], [0.08, 0.49, 48.73], [4.25, 7.78, 48.7], [2.85, 3.73, 47.8], [0.08, 8.57, 47.62], [1.34, 1.45, 47.46], [2.85, 8.34, 47.47], [4.37, 1.45, 47.46], [4.09, 6.18, 47.46], [0.08, 3.61, 47.51], [1.62, 6.18, 47.46], [2.85, 0.48, 46.84], [0.08, 5.37, 46.79], [2.85, 6.94, 46.28], [0.08, 2.12, 46.26], [2.86, 3.73, 45.8], [0.08, 8.54, 45.75], [4.38, 2.85, 45.02], [2.85, 5.5, 45.02], [1.33, 2.85, 45.02], [1.61, 7.66, 45.02], [0.08, 0.69, 45.02], [4.1, 7.66, 45.02], [2.85, 0.53, 44.88], [0.08, 5.34, 44.88], [4.24, 6.14, 43.9], [2.85, 8.54, 43.9], [1.47, 6.14, 43.9], [1.47, 1.33, 43.9], [0.08, 3.73, 43.9], [4.24, 1.33, 43.9], [2.85, 6.94, 42.92], [0.08, 2.13, 42.92], [1.32, 4.62, 42.78], [2.85, 1.97, 42.78], [4.38, 4.61, 42.78], [4.1, 9.42, 42.78], [0.08, 6.78, 42.78], [1.61, 9.42, 42.78], [2.85, 3.73, 42.09], [0.08, 8.54, 42.09], [2.85, 0.53, 41.54], [0.08, 5.34, 41.54], [2.85, 6.94, 41.0], [0.08, 2.13, 41.0], [4.38, 6.05, 40.31], [2.85, 8.7, 40.31], [1.33, 6.06, 40.31], [1.61, 1.25, 40.31], [0.08, 3.9, 40.31], [4.1, 1.25, 40.31], [2.85, 3.73, 40.17], [0.08, 8.54, 40.17], [4.24, 9.34, 39.19], [2.85, 2.13, 39.19], [1.47, 9.34, 39.19], [1.47, 4.53, 39.19], [0.08, 6.94, 39.19], [4.24, 4.53, 39.19], [2.85, 0.53, 38.21], [0.08, 5.34, 38.21], [1.32, 7.82, 38.07], [2.85, 5.17, 38.07], [4.38, 7.82, 38.07], [4.1, 3.01, 38.07], [0.08, 0.37, 38.07], [1.61, 3.01, 38.07], [2.85, 6.94, 37.4], [0.08, 2.13, 37.36], [2.85, 3.73, 36.85], [0.08, 8.55, 36.81], [2.85, 0.51, 36.28], [0.08, 5.38, 36.29], [4.39, 9.29, 35.58], [2.85, 2.28, 35.55], [1.3, 9.3, 35.57], [1.6, 4.45, 35.63], [0.07, 7.13, 35.55], [4.1, 4.44, 35.62], [2.84, 6.95, 35.49], [0.09, 2.16, 35.41], [4.22, 2.96, 34.46], [2.85, 5.37, 34.56], [1.49, 2.97, 34.47], [1.49, 7.76, 34.42], [0.06, 0.55, 34.47], [4.19, 7.76, 34.42], [2.85, 3.79, 33.47], [0.07, 8.56, 33.41], [1.27, 1.45, 33.24], [2.85, 8.5, 33.49], [4.42, 1.46, 33.29], [4.07, 6.18, 33.42], [0.09, 3.66, 33.38], [1.59, 6.16, 33.43], [2.85, 0.56, 32.73], [0.05, 5.43, 32.78], [0.14, 2.42, 32.12]], "largest_force_eV_per_A": 0.018}, "notes_on_the_results": {"warnings": ["The slab of MgAl₂O₄ carries a field, by which its levels are put 0.38 eV lower at the interface than in its middle. The values are less sure for that.", "Alone, the slab of MgAl₂O₄ has states deep in its gap, as a face that isn't fully reconstructed does. Its bare levels, the dipole and the work may therefore be far from a real surface's, and so may the line-up where the crystals hardly bond.", "The joined cell has next to no gap in r²SCAN, so the offsets depend on how the states there are filled."]}, "run_times": ["structure search with the learned potential PET-MAD and D3 (226 atoms): 582 s on 16 vCPUs (AMD EPYC).", "r²SCAN+rVV10 potentials and edges of a bulk crystal in our DFT code, 2 runs (14 to 19 atoms): 4 to 8 s each on 16 vCPUs (AMD EPYC).", "HSE06 band edges of a bulk crystal in our DFT code (19 atoms): 15 s on 60 vCPUs (AMD EPYC).", "HSE06 band edges of a bulk crystal in our DFT code (14 atoms): 11 s on 16 vCPUs (Intel Xeon).", "r²SCAN+rVV10 relaxation of a slab in our DFT code, 3 runs (112 to 226 atoms): 124 to 1,123 s each on 16 vCPUs (AMD EPYC, Intel Xeon).", "r²SCAN+rVV10 single point of a slab in our DFT code, 3 runs (112 to 226 atoms): 38 to 283 s each on 16 vCPUs (AMD EPYC)."]}